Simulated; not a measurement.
{"formula": "La4Hf3O12", "space_group": "P-1", "property": "Bader charges", "method": {"name": "r²SCAN, with Bader's analysis of the density", "program": "our DFT code", "known_error": "In our tests on over 100 crystals, our DFT code's and VASP's mean charges of an element differed by 0.01 e in the median, and by about 0.3 e at most, in perchlorates, where our DFT code's match a calculation with all the electrons."}, "notes": ["A Bader charge is not an oxidation state: in a salt it's usually smaller, and in an alloy it also counts how the atoms share the space.", "Our own script averages the atoms' charges, and gives any maximum of the density on a bond between two like atoms of a non-metal or metalloid to those atoms.", "The values leave out spin–orbit coupling.", "The remaining notes are on the crystal's structure and ground state.", "The gap in r²SCAN is typically 20 to 30% too narrow, by our tests."], "values": {"mean_charges_e": {"La": 2.14, "Hf": 2.69, "O": -1.39}, "mean_basin_volumes_Å3": {"La": 18.4, "Hf": 10.6, "O": 14.4}}, "structure": {"cell": {"a": 6.576, "b": 6.736, "c": 13.08, "alpha": 98.79, "beta": 98.36, "gamma": 99.41}, "sites": [["La", "2i", 0.1232, 0.1275, 0.3977], ["La", "2i", 0.1896, 0.3893, 0.6824], ["La", "2i", 0.2161, 0.3931, 0.1798], ["La", "2i", 0.3493, 0.7058, 0.9565], ["Hf", "2i", 0.1059, 0.1371, 0.9021], ["Hf", "2i", 0.3533, 0.6646, 0.451], ["Hf", "2i", 0.4827, 0.9887, 0.7458], ["O", "2i", 0.0501, 0.8431, 0.9581], ["O", "2i", 0.0533, 0.399, 0.8465], ["O", "2i", 0.1026, 0.8133, 0.4628], ["O", "2i", 0.1142, 0.4459, 0.3472], ["O", "2i", 0.1755, 0.0528, 0.7288], ["O", "2i", 0.2041, 0.0186, 0.2017], ["O", "2i", 0.3092, 0.3778, 0.0161], ["O", "2i", 0.3366, 0.4185, 0.5303], ["O", "2i", 0.4109, 0.0664, 0.9002], ["O", "2i", 0.4228, 0.6905, 0.7806], ["O", "2i", 0.4408, 0.7239, 0.3068], ["O", "2i", 0.4962, 0.8611, 0.5935]], "relaxed_in": "r²SCAN", "starting_structure": "a guess, made by putting other elements into another crystal's structure, and relaxing or resizing it with learned potentials"}, "ground_state": {"method": "r²SCAN", "program": "our DFT code", "energy_above_hull_meV_per_atom": 87, "magnetic_order": "none"}, "run_times": {"this_property": ["Our DFT code, r²SCAN single point with Bader charges (38 atoms, 84 k-points): 58 s on 16 vCPUs (AMD EPYC)."]}}